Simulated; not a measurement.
{"title": "Ordered monolayers of R–PO(OH)₂ (R = benzyl) on bare anatase TiO₂(101)", "method": "Plane-wave PAW DFT in VASP 6.6.1, at 0 K with no vibrations. rev-vdW-DF2 relaxed the structures, and r²SCAN+rVV10, optB88-vdW and BEEF-vdW are single points on those. The three vdW-DFs use VASP's recommended PAW datasets at 500 eV, and r²SCAN+rVV10 harder ones at 600 eV. The single points have real-space projectors, a dipole correction and on a metal a finer mesh of k-points than the relaxations. Smearing is Gaussian, of 0.15 eV on a metal and otherwise 0.03, and energies are extrapolated to none. At each density, rigid molecules with extended chains were packed from random starts, the learned potential PET-MAD-S with D3 relaxed and varied the best of those, and DFT relaxed the lowest few. The free molecule is the lowest of up to four conformers, with its chain extended. A second search on the potential began from the lowest arrangements of the heads and their protons that it had found with ethyl tails.", "known_errors": "This kind of calculation missed our marks against measured monolayers, each of which was compared at its measured density, or else at the one with the lowest energy per molecule. For 33 layers the change of work function was off by 0.5 to 0.6 eV (69 to 87%, by the functional), mostly too negative, which is about as poor as guessing one value. Only 8 of those were measured from a clean face, and there rev-vdW-DF2 was off by 0.4 eV (56%). The tilts of 22 were off by 23° (109%), mostly too large. The thicknesses of 13 were off by 18%, and the densities of 18 by 19%, both mostly too small. The energies are unchecked. A second, harder search of 55 random layers found a packing over 0.1 eV lower for 3 of them, by up to 0.3 eV (16%). It moved their changes of work function, which depend strongly on the packing, by about 0.14 eV (12%) on average, and by up to 1.6 eV. Finer k-points moved 16 layers' energies by at most 0.02 eV (0.3% on average). The layer is a perfect crystal with at most three molecules in its cell, on a flat face. So small a cell can space the heads unevenly, which overstates a layer's crowding. A real layer has disordered chains, domains and pinholes, and may rebuild the face, as thiolates do on Cu, Ag and Au by binding adatoms. The search started from the stated form of the head, with acidic protons free to move, so another form may be lower. No barrier to forming the layer, or to its falling apart, was calculated. The energies leave out the entropy that a gas loses on binding, and any solvent, so they don't by themselves say which density forms. ", "face": {"name": "bare anatase TiO₂(101)", "made": "The slab was cut from the bulk crystal, with 4 corrugated layers, of which the lowest is held. Its back is bare and relaxed. It keeps the lattice constants of r²SCAN+rVV10, and was relaxed again in each layer's own cell."}, "molecule": {"formula": "C₇H₉O₃P", "smiles": "OP(=O)(O)Cc1ccccc1", "R": "benzyl"}, "equation": "R–PO(OH)₂ → RPO₃H* + H*", "notation": "* marks what is on the face, and a negative energy is downhill from the clean face and the gas. The H* is on one of the face's anions. A tilt is from the face's normal, and the thickness runs from the clean face's highest atom to each molecule's highest, both other than H, and is averaged over the cell's molecules. The change of work function is that of the vacuum level over the face, against that under the slab. It leaves out band bending.", "layers": [{"molecules_per_nm²": 5.17, "area_per_molecule_Å²": 19.3, "molecules_in_the_cell": 2, "k_points": "3×3", "energy_of_the_equation_per_molecule_eV": {"rev-vdW-DF2": -1.94, "r²SCAN+rVV10": -2.21, "optB88-vdW": -2.27, "BEEF-vdW": -1.07}, "energy_per_area_in_rev-vdW-DF2_eV_per_nm²": -10.0, "change_of_work_function_eV": {"rev-vdW-DF2": -1.24, "r²SCAN+rVV10": -1.2, "optB88-vdW": -1.24, "BEEF-vdW": -1.2}, "tilt_of_each_tail_degrees": [25, 16], "thickness_Å": 7.8, "each_molecule's_bonds_to_the_face_Å": ["O–Ti 2.08", "O–Ti 2.00"], "packings_relaxed_with_the_potential": 479, "DFT's_other_packings_above_it_eV_per_molecule": [0.07, 0.14], "notes_on_the_results": {"doubts": ["Protons moved as it relaxed. In each cell the molecules have given 1 to the face, where by the equation they give 2. The values are of the relaxed structure."]}}, {"molecules_per_nm²": 3.45, "area_per_molecule_Å²": 29.0, "molecules_in_the_cell": 2, "k_points": "2×2", "energy_of_the_equation_per_molecule_eV": {"rev-vdW-DF2": -2.47, "r²SCAN+rVV10": -2.7, "optB88-vdW": -2.76, "BEEF-vdW": -1.95}, "energy_per_area_in_rev-vdW-DF2_eV_per_nm²": -8.5, "change_of_work_function_eV": {"rev-vdW-DF2": -1.09, "r²SCAN+rVV10": -1.04, "optB88-vdW": -1.09, "BEEF-vdW": -1.01}, "tilt_of_each_tail_degrees": [35, 29], "thickness_Å": 7.2, "each_molecule's_bonds_to_the_face_Å": ["O–Ti 2.00", "O–Ti 2.02, O–Ti 2.04"], "packings_relaxed_with_the_potential": 480, "DFT's_other_packings_above_it_eV_per_molecule": [0.03, 0.05, 0.06]}, {"molecules_per_nm²": 2.58, "area_per_molecule_Å²": 38.7, "molecules_in_the_cell": 1, "k_points": "3×3", "energy_of_the_equation_per_molecule_eV": {"rev-vdW-DF2": -2.58, "r²SCAN+rVV10": -2.86, "optB88-vdW": -2.88, "BEEF-vdW": -1.94}, "energy_per_area_in_rev-vdW-DF2_eV_per_nm²": -6.7, "change_of_work_function_eV": {"rev-vdW-DF2": -0.44, "r²SCAN+rVV10": -0.34, "optB88-vdW": -0.44, "BEEF-vdW": -0.36}, "tilt_of_each_tail_degrees": [68], "thickness_Å": 5.4, "each_molecule's_bonds_to_the_face_Å": ["O–Ti 1.92, O–Ti 1.94"], "packings_relaxed_with_the_potential": 236, "DFT's_other_packings_above_it_eV_per_molecule": [0.01, 0.04], "notes_on_the_results": {"doubts": ["Protons moved as it relaxed. In each cell the molecules have given 2 to the face, where by the equation they give 1. The values are of the relaxed structure."]}}], "between_the_densities": {"molecules_per_nm²_with_the_lowest_energy_per_molecule": {"rev-vdW-DF2": 2.58, "r²SCAN+rVV10": 2.58, "optB88-vdW": 2.58, "BEEF-vdW": 3.45}, "one_density_is_within_0.05_eV_of_the_lowest_in_every_method": true, "energy_of_each_added_molecule_eV": {"from 2.58 to 3.45 per nm²": {"rev-vdW-DF2": -2.1, "r²SCAN+rVV10": -2.2, "optB88-vdW": -2.4, "BEEF-vdW": -2.0}, "from 3.45 to 5.17 per nm²": {"rev-vdW-DF2": -0.9, "r²SCAN+rVV10": -1.2, "optB88-vdW": -1.3, "BEEF-vdW": 0.7}}, "note": "An added molecule's energy is a small difference between two layers, which magnifies their errors several times."}, "structure_of_one_layer": {"molecules_per_nm²": 5.17, "cell_Å": [[1.888, 5.124, 0.0], [-7.55, 0.0, 0.0], [0.0, 0.0, 42.0]], "atoms_Å": ["O -3.78 1.53 1.00 held", "Ti -3.78 3.12 1.88 held", "O -5.66 3.63 1.66 held", "O -3.78 5.08 2.40 held", "Ti -3.78 0.34 2.41 held", "O -3.78 2.17 3.38 held", "O -5.66 5.03 4.48", "Ti -0.00 1.66 5.32", "O -5.67 2.07 5.39", "O -0.00 3.57 5.98", "Ti -5.66 3.93 6.07", "O -0.00 0.63 6.89", "O -5.68 3.55 8.04", "Ti -0.01 0.24 8.81", "O -5.67 0.63 8.92", "O -0.01 2.11 9.56", "Ti -5.66 2.48 9.65", "O -5.64 4.32 10.41", "O -5.65 2.14 11.62", "Ti -5.68 4.03 12.32", "O -0.01 4.35 12.41", "O -0.00 0.73 13.03", "Ti -5.66 1.10 13.20", "O -5.64 2.92 13.96", "O -0.00 1.53 1.00 held", "Ti -0.00 3.12 1.88 held", "O -1.89 3.63 1.66 held", "O -0.00 5.08 2.40 held", "Ti -0.00 0.34 2.41 held", "O -0.00 2.17 3.38 held", "O -1.89 5.03 4.48", "Ti -3.78 1.65 5.33", "O -1.89 2.07 5.39", "O -3.78 3.57 5.99", "Ti -1.89 3.94 6.07", "O -3.78 0.63 6.89", "O -1.89 3.55 8.04", "Ti -3.78 0.22 8.83", "O -1.89 0.62 8.94", "O -3.78 2.11 9.53", "Ti -1.90 2.49 9.66", "O -1.91 4.31 10.42", "O -1.93 2.12 11.59", "Ti -1.87 3.94 12.38", "O -3.77 4.38 12.49", "O -3.78 0.68 13.22", "Ti -1.90 1.14 13.25", "O -1.87 2.87 13.95", "O -6.25 -1.70 16.24", "P -5.41 -0.42 16.27", "O -5.89 0.60 15.21", "O -3.91 -0.82 16.06", "C -5.50 0.48 17.84", "C -4.91 -0.01 19.14", "C -4.59 0.94 20.11", "C -4.23 0.57 21.41", "C -4.17 -0.78 21.75", "C -4.47 -1.73 20.78", "C -4.82 -1.36 19.49", "H -3.74 -1.40 15.23", "H -6.58 0.60 18.00", "H -5.13 1.50 17.61", "H -4.64 1.99 19.86", "H -4.01 1.34 22.15", "H -3.90 -1.09 22.77", "H -4.43 -2.78 21.03", "H -5.05 -2.13 18.75", "O -0.36 1.83 16.55", "P -1.60 0.84 16.50", "O -1.73 0.34 15.07", "O -2.81 1.62 17.08", "C -1.38 -0.54 17.63", "C -1.02 -0.31 19.08", "C -0.88 0.94 19.69", "C -0.50 1.03 21.03", "C -0.26 -0.11 21.79", "C -0.41 -1.36 21.19", "C -0.79 -1.45 19.85", "H -3.40 2.33 16.59", "H -0.62 -1.18 17.15", "H -2.33 -1.09 17.56", "H -1.08 1.85 19.13", "H -0.39 2.01 21.49", "H 0.06 -0.03 22.83", "H -0.21 -2.27 21.76", "H -0.91 -2.43 19.38", "H -5.20 3.15 14.85", "H 0.38 1.53 15.94"]}, "run_times": ["rev-vdW-DF2 relaxation of a molecule in VASP, with the learned potential PET-MAD-S choosing the steps, 4 runs (20 atoms): 367 to 584 s each on 32 vCPUs (AMD EPYC).", "single points of a molecule in VASP, in rev-vdW-DF2, optB88-vdW, BEEF-vdW (20 atoms): 721 s on 32 vCPUs (AMD EPYC).", "single points of a molecule in VASP, in r²SCAN+rVV10 (20 atoms): 303 s on 32 vCPUs (AMD EPYC).", "search over packings with the learned potential PET-MAD-S and D3, 20 runs (74 to 112 atoms): 845 to 2,458 s each on 32 vCPUs (AMD EPYC, Intel Xeon).", "rev-vdW-DF2 relaxation in VASP, with the learned potential PET-MAD-S choosing the steps, 13 runs (68 to 112 atoms): 449 to 1,621 s each on 32 vCPUs (AMD EPYC, Intel Xeon).", "rev-vdW-DF2 relaxation in VASP, with the learned potential PET-MAD-S choosing the steps, 3 runs (48 atoms): 748 to 1,383 s each on 16 vCPUs (AMD EPYC).", "single points in VASP, in rev-vdW-DF2, optB88-vdW, BEEF-vdW, 4 runs (68 to 112 atoms): 493 to 916 s each on 32 vCPUs (AMD EPYC, Intel Xeon).", "single points in VASP, in r²SCAN+rVV10, 5 runs (48 to 112 atoms): 798 to 1,474 s each on 32 vCPUs (AMD EPYC, Intel Xeon).", "single points in VASP, in rev-vdW-DF2, with spin, 3 runs (68 to 112 atoms): 461 to 1,201 s each on 32 vCPUs (AMD EPYC, Intel Xeon).", "single points in VASP, in rev-vdW-DF2, optB88-vdW, BEEF-vdW (48 atoms): 665 s on 16 vCPUs (Intel Xeon).", "search over packings with the learned potential PET-MAD-S and D3, 10 runs (61 to 68 atoms): 234 to 690 s each on 16 vCPUs (AMD EPYC, Intel Xeon)."]}